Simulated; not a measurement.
{"formula": "Ca2Cu5Al5", "space_group": "Pmmm", "property": "orbital make-up of the electronic states", "method": {"name": "r²SCAN, with Löwdin's projections of the states", "program": "our DFT code", "known_error": "In our tests on 61 crystals, our DFT code and VASP agreed within 0.05 eV on a centre and 1 point on a share nine times in ten, but another choice of orbitals often changes a share by 10 to 60% of itself, and typically moves a centre by 0.1 eV, or by 0.3 for an early metal's d and 0.7 for a metal's p."}, "notes": ["Our DFT code projects the states on free atoms' orbitals, made orthogonal by Löwdin's method, and our own script averages over energy, so counts and shares are approximate.", "A shell's centre is the mean energy of the middle 80% of its filled states, over all its element's atoms, and its marks are the means around their 10% and 90% points. Its count includes its share of the bonds, so a formally empty shell has one too.", "Energies are from the Fermi level, and states are counted down to −12 eV, or −17 for Al 3p. A shell may have gaps between its marks, so its centre is a mean and needn't be a level. Weight in a distant band can pull a mark far out, and the centre too.", "Densities of states are of both spins, and are converged to about 5%, except beside narrow peaks and in dips. Those at the Fermi level are averaged over about 0.1 eV, so beside a steep edge they take in its tail.", "The rest of the states lies in shells that aren't named, such as most elements' outer s, or in no orbital, as between the atoms. Most metals' empty p shells aren't projected on, so their neighbours' counts and shares take in part of that weight.", "The empty d shell of Ca is projected on for the shares, and not for the counts.", "The d shell of Ca is wide enough to take in part of the neighbours' states, so its weight at the Fermi level can be too high."], "structure": {"cell": {"a": 4.078, "b": 5.324, "c": 9.104}, "sites": [["Ca", "1a", 0, 0, 0], ["Ca", "1g", 0, 0.5, 0.5], ["Cu", "1d", 0.5, 0, 0.5], ["Cu", "2q", 0, 0, 0.3389], ["Cu", "2r", 0, 0.5, 0.1679], ["Al", "1f", 0.5, 0.5, 0], ["Al", "4v", 0.5, 0.2498, 0.2603]], "relaxed_in": "r²SCAN", "starting_structure": "a guess, made by putting other elements into another crystal's structure, and relaxing or resizing it with learned potentials"}, "values": {"filled_shells": {"Cu 3d": {"electrons_per_atom": 9.7, "centre_eV": -3.43, "lower_mark_eV": -4.3, "upper_mark_eV": -2.5}, "Al 3p": {"electrons_per_atom": 2.8, "centre_eV": -3.1, "lower_mark_eV": -7.0, "upper_mark_eV": -0.5}}, "states_at_the_fermi_level_per_eV_per_atom": 0.36, "mean_states_per_eV_per_atom_in_ranges_from_the_fermi_level": {"−1.5 to 0 eV": 0.44, "−0.3 to 0 eV": 0.38, "0 to 0.3 eV": 0.33, "0 to 1.5 eV": 0.25}, "shares_at_the_fermi_level_percent": {"Al 3p": 46, "Ca 3d": 21, "Cu 3d": 12, "the rest": 21}, "states_at_the_fermi_level_per_eV_per_atom_of_its_element": {"Ca 3d": 0.45, "Cu 3d": 0.1, "Al 3p": 0.39}}, "ground_state": {"method": "r²SCAN", "program": "our DFT code", "energy_above_hull_meV_per_atom": 6, "magnetic_order": "none"}, "notes_on_the_results": {"notes": ["Within 1.5 eV of the Fermi level the density of states, per eV and atom and averaged over about 0.1 eV, is highest (0.51) at −1.25 eV. Within 1.5 eV of the Fermi level it is lowest (0.16) at +1.00 eV."]}, "run_times": {"this_property": ["Our DFT code, r²SCAN single point with density of states, 2 runs (12 atoms, 252 k-points, 1,664-point k-mesh for the density of states): 25 to 31 s each on 16 vCPUs (AMD EPYC).", "Of these, the runs added for the analysis of the shells (methods run: r²SCAN) used 6.7 vCPU-minutes.", "Of these, the runs added for the analysis of the Fermi level (methods run: r²SCAN) used 8.3 vCPU-minutes.", "A calculation may also rest on runs that weren't added for it."]}}